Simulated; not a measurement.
{"formula": "Ca2AtCl3", "space_group": "C2/m", "property": "orbital make-up of the electronic states", "method": {"name": "r²SCAN+rVV10, with Löwdin's projections of the states", "program": "our DFT code", "known_error": "In our tests on 61 crystals, our DFT code and VASP agreed within 0.05 eV on a centre and 1 point on a share nine times in ten, but another choice of orbitals often changes a share by 10 to 60% of itself, and typically moves a centre by 0.1 eV, or by 0.3 for an early metal's d and 0.7 for a metal's p."}, "notes": ["Our DFT code projects the states on free atoms' orbitals, made orthogonal by Löwdin's method, and our own script averages over energy, so counts and shares are approximate.", "A shell's centre is the mean energy of the middle 80% of its filled states, over all its element's atoms, and its marks are the means around their 10% and 90% points. Its count includes its share of the bonds, so a formally empty shell has one too.", "Energies are from the valence-band top, and states are counted down to −17 eV. A shell may have gaps between its marks, so its centre is a mean and needn't be a level. Weight in a distant band can pull a mark far out, and the centre too.", "The shares of the highest filled and the lowest empty state are means over any states that are degenerate with them. Those within 0.3 eV can differ, since a flatter band nearby can outweigh that state.", "The rest of the states lies in shells that aren't named, such as most elements' outer s, or in no orbital, as between the atoms. Most metals' empty p shells aren't projected on, so their neighbours' counts and shares take in part of that weight.", "The empty d shell of Ca is projected on for the shares, and not for the counts.", "The d shell of Ca is wide enough to take in part of the neighbours' states, so its weight in the filled states can be too high.", "These states are calculated without spin–orbit coupling, which would split At 6p.", "The remaining notes are on the crystal's structure and ground state.", "Nearly all the compounds of At from which the hull is built are copies of like elements' compounds, so a missing competing phase is likelier than usual.", "Spin–orbit coupling, left out unless a result names it, is strong in At. In our r²SCAN tests it raised four astatides' formation energies by 0.2 eV per At atom, lowered KAtF₄'s by as much, and narrowed the astatides' gaps by up to 0.9 eV.", "The gap of a halide in r²SCAN+rVV10 is typically 25 to 35% too narrow, by our tests.", "With spin–orbit coupling a gap in r²SCAN+rVV10 is usually too narrow, so it needn't be nearer the real one than the gap without."], "structure": {"cell": {"a": 14.814, "b": 4.214, "c": 14.409, "beta": 119.91}, "sites": [["Ca", "4i", 0.255, 0, 0.1262], ["Ca", "4i", 0.2473, 0, 0.6193], ["At", "4i", 0.0935, 0, 0.2125], ["Cl", "4i", 0.1447, 0, 0.7334], ["Cl", "4i", 0.3576, 0, 0.5103], ["Cl", "4i", 0.352, 0, 0.0081]], "relaxed_in": "r²SCAN+rVV10", "starting_structure": "a guess, made by putting other elements into another crystal's structure, with its cell estimated from like compounds, by learned potentials and a fit to DFT's volumes"}, "values": {"filled_shells": {"At 6p": {"electrons_per_atom": 5.6, "centre_eV": -1.08, "lower_mark_eV": -2.3, "upper_mark_eV": -0.5}, "Cl 3p": {"electrons_per_atom": 5.8, "centre_eV": -3.08, "lower_mark_eV": -3.7, "upper_mark_eV": -2.4}}, "shares_within_0.3_eV_of_the_valence_band_top_percent": {"At 6p": 90, "Ca 3d": 7, "Cl 3p": 2, "the rest": 1}, "shares_within_0.3_eV_of_the_conduction_band_bottom_percent": {"Ca 3d": 82, "Cl 3p": 4, "At 6p": 1, "the rest": 12}, "shares_of_the_highest_filled_state_percent": {"At 6p": 91, "Ca 3d": 6, "Cl 3p": 2, "the rest": 1}, "shares_of_the_lowest_empty_state_percent": {"Ca 3d": 84, "Cl 3p": 4, "the rest": 11}}, "ground_state": {"method": "r²SCAN+rVV10", "program": "our DFT code", "energy_above_hull_meV_per_atom": 45, "magnetic_order": "none"}, "run_times": {"this_property": ["Our DFT code, r²SCAN+rVV10 single point with density of states, 2 runs (12 atoms, 7×7×7 k-mesh, 14×14×14 k-mesh for the density of states): 3.0 to 3.2 min each on 16 vCPUs (Intel Xeon).", "Of these, the runs added for the analysis of the shells (methods run: r²SCAN+rVV10) used 51 vCPU-minutes.", "Of these, the runs added for the analysis of the band edges (methods run: r²SCAN+rVV10) used 48 vCPU-minutes.", "A calculation may also rest on runs that weren't added for it."]}}